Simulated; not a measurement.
{"material": "Fm-3m BaSe(100) on Pnma Mg₂SiO₄(100)", "family": "junctions of semiconductors and insulators", "design": {"substrate": "Mg2SiO4", "film": "BaSe", "fit": 1}, "method": "One abrupt interface between two stoichiometric slabs in vacuum, at 0 K, with the film strained to the substrate. Indices are on the axes of each space group's standard setting. Each crystal was relaxed beforehand in r²SCAN+rVV10 in VASP. The learned potential PET-MAD ranked its faces and endings, and with D3 chose the arrangement, and but for magnetic metals and some other magnets set the film's thinning and inner displacements and each slab's far face, which DFT holds as they are. r²SCAN+rVV10 in our DFT code (PAW, 480 eV, dipole correction) relaxed up to 6 Å on each side of the interface, and the same atoms of each slab alone, for up to three pairs of endings. The values are those of the pair with the highest work of separation less the cost of its two cuts, which is the potential's less what the bare slabs gain in DFT. Band edges are those of the unstrained bulk crystals in HSE06, plus any spin–orbit shift from r²SCAN in VASP, lined up by the atoms' potentials in each slab's middle, and followed to the interface along any field there.", "check_against_measurements": {"summary": "The valence offsets were compared with published measurements on 103 pairs, whatever face was measured, and the conduction offsets on 40, many of them derived from measured gaps. They were 0.91 and 0.93 eV off (root mean square). Half of the valence offsets were within 0.38 eV, but 19 missed by over 1 eV, and the worst by 3.9 eV. Sorted afterwards, those with a face that is said to be made neutral by a partly filled plane, or with a warning of a field, did no better than predicting no change, and those with a gap of over 6 eV were about 1.2 eV off. The work and the dipole are unchecked. About a fifth of the library was added after this comparison: most of its magnets, ordered alloys and semimetals, every crystal of over 24 atoms, and those with Pr, Nd or a noble gas.", "properties": {"valence offset": {"bar": "missed, with a mean error in a change of 0.92 eV, against a bar of 0.35 and 1.76 for predicting no change", "least_change_taken_as_resolved": "0.95 eV"}, "conduction offset": {"bar": "missed, with a mean error in a change of 0.70 eV, against a bar of 0.35 and 1.42 for predicting no change", "least_change_taken_as_resolved": "0.95 eV"}}}, "known_limit": "Our DFT code often warns that a k-mesh, which is shifted off Γ, lacks the crystal's symmetry. For 107 bulk crystals with that warning, the HSE06 gaps were within 0.1 eV of VASP's. Its effect on the slabs is untested.", "warnings": ["Only those faces of Mg₂SiO₄ that have small cells were tried, so it may have one of lower energy.", "Nothing tests how far the two crystals would react in time, or whether this interface could be grown. Other faces, endings or oxygen contents can give very different values."], "substrate": {"formula": "Mg2SiO4", "space_group": "Pnma", "lattice_lengths_A": [10.116, 5.941, 4.739], "face": "(100)", "cells_in_the_ending": 1, "outer_planes_before_relaxing": "Mg, O₂ at 0.6 Å, SiO at 1.3 Å, O at 1.7 Å", "on_the_relaxed_bare_face": "each element's outermost atom lies at a depth of 0.0 Å for Mg, 0.2 Å for O and 0.9 Å for Si", "hse06_gap_eV": 6.78, "r2scan_rvv10_gap_without_spin_orbit_coupling_eV": 5.67, "spin_orbit_coupling_included": false, "bare_ionisation_energy_eV": 6.58, "bare_electron_affinity_eV": -0.2}, "film": {"formula": "BaSe", "space_group": "Fm-3m", "lattice_lengths_A": [6.609, 6.609, 6.609], "face": "(100)", "cells_in_the_ending": 1, "outer_planes_before_relaxing": "BaSe, BaSe at 3.3 Å", "on_the_relaxed_bare_face": "each element's outermost atom lies at a depth of 0.0 Å for Se and 0.0 Å for Ba", "note": "The lattice lengths are the unstrained crystal's, and the bare levels the strained film's.", "hse06_gap_eV": 2.67, "r2scan_rvv10_gap_without_spin_orbit_coupling_eV": 2.31, "spin_orbit_coupling_included": true, "bare_ionisation_energy_eV": 4.67, "bare_electron_affinity_eV": 2.01}, "fit": "4 cells of BaSe(100) on 3 of Mg₂SiO₄(100), with [011] along [001], in 84.5 Å² and 216 atoms; the film is strained by +1.4% and −4.7% in the plane and +0.7% along its normal", "values": {"valence_offset_eV": 2.17, "conduction_offset_eV": -1.95, "work_of_separation_J_per_m2": 1.09, "shortest_distance_across_A": 2.48, "interface_dipole_eV": 0.26, "alignment": "straddling (type I), with the lower conduction edge in BaSe and the higher valence edge in BaSe"}, "standard_errors": {}, "definitions": {"valence_offset_eV": "The film's valence edge less the substrate's.", "conduction_offset_eV": "The film's conduction edge less the substrate's.", "work_of_separation_J_per_m2": "The energy to part the interface into two relaxed slabs, with the film still strained.", "shortest_distance_across_A": "The shortest distance between an atom of the substrate and one of the film.", "interface_dipole_eV": "How far joining raises the film's levels against the substrate's, from where a common vacuum level puts them."}, "search": ["the learned potential PET-MAD, with D3's dispersion, relaxed 32 placings, and has a work of separation of 1.11 J/m² for this one", "Mg₂SiO₄ ends, before relaxing and in one cell of its face, in Mg, O₂ at 0.6 Å, SiO at 1.3 Å, O at 1.7 Å", "BaSe ends, before relaxing and in one cell of its face, in BaSe, BaSe at 3.3 Å"], "other_endings": [], "bonding": "shortest distance across 2.48 Å (Se–Mg, the film's atom first); contacts within 1.17 times their covalent radii and 0.7 Å of both atoms' shortest: Se–Mg 3.6 per nm² at 2.48–2.63 Å, Ba–O 7.1 per nm² at 2.68–3.10 Å, Ba–Mg 2.4 per nm² at 3.31 Å", "structure": {"cell_A": [[4.739, 0.0, 0.0], [0.0, 17.822, 0.0], [0.0, 0.0, 51.2]], "symbols": "Mg O O Si O O Mg Mg O O Si O O Mg Mg O O Si O O Mg Mg O O Si O O Mg Mg O O Si O O Mg Mg O O Si O O Mg Mg O O Si O O Mg Mg O O Si O O Mg Mg O O Si O O Mg Mg O O Si O O Mg Mg O O Si O O Mg Mg O O Si O O Mg Mg O O Si O O Mg Mg O O Si O O Mg Mg O O Si O O Mg Mg O O Si O O Mg Mg O O Si O O Mg Mg O O Si O O Mg Mg O O Si O O Mg Mg O O Si O O Mg Mg O O Si O O Mg Mg O O Si O O Mg Mg O O Si O O Mg Mg O O Si O O Mg Ba Se Ba Se Ba Se Ba Se Ba Se Ba Se Ba Se Ba Se Ba Se Ba Se Ba Se Ba Se Ba Se Ba Se Ba Se Ba Se Ba Se Ba Se Ba Se Ba Se Ba Se Ba Se Ba Se Ba Se", "substrate_atoms": 168, "positions_from_the_learned_potential_A": [[2.18, 4.46, 6.57], [1.32, 0.15, 6.78], [1.33, 2.82, 6.78], [1.98, 1.49, 7.46], [3.56, 1.49, 7.61], [3.47, 4.46, 7.96], [4.7, 2.93, 8.44], [4.7, 0.05, 8.44], [1.27, 1.49, 8.97], [1.12, 4.46, 9.36], [2.72, 4.46, 9.46], [3.43, 5.75, 10.15], [3.43, 3.16, 10.15], [2.39, 1.49, 10.69], [0.05, 4.46, 11.26], [1.06, 0.19, 11.87], [1.06, 2.78, 11.87], [0.35, 1.49, 12.57], [3.47, 1.49, 12.6], [3.69, 4.46, 12.97], [2.37, 2.97, 13.52], [2.37, 0.0, 13.52], [1.05, 1.49, 14.07], [1.27, 4.46, 14.45], [4.39, 4.46, 14.48], [3.68, 5.75, 15.18], [3.68, 3.16, 15.18], [4.7, 1.49, 15.79], [2.33, 4.46, 16.32], [1.31, 0.19, 16.93], [1.31, 2.78, 16.93], [2.02, 1.49, 17.63], [3.64, 1.49, 17.66], [3.42, 4.46, 18.03], [0.0, 2.97, 18.58], [0.0, 0.0, 18.58], [1.32, 1.49, 19.13], [1.1, 4.46, 19.51], [2.72, 4.46, 19.53], [3.43, 5.75, 20.24], [3.43, 3.16, 20.24], [2.42, 1.47, 20.85], [0.04, 4.44, 21.37], [1.07, 0.16, 22.01], [1.06, 2.76, 21.97], [0.36, 1.46, 22.68], [3.49, 1.47, 22.75], [3.64, 4.48, 23.06], [2.35, 3.01, 23.63], [2.37, 17.78, 23.77], [1.1, 1.5, 24.17], [1.2, 4.48, 24.47], [4.35, 4.47, 24.55], [3.69, 5.8, 25.26], [3.65, 3.17, 25.24], [4.71, 1.63, 25.7], [2.18, 10.4, 6.57], [1.32, 6.09, 6.78], [1.33, 8.76, 6.78], [1.98, 7.43, 7.46], [3.56, 7.43, 7.61], [3.47, 10.4, 7.96], [4.7, 8.87, 8.44], [4.7, 5.99, 8.44], [1.27, 7.43, 8.97], [1.12, 10.4, 9.36], [2.72, 10.4, 9.46], [3.43, 11.69, 10.15], [3.43, 9.1, 10.15], [2.39, 7.43, 10.69], [0.05, 10.4, 11.26], [1.06, 6.13, 11.87], [1.06, 8.72, 11.87], [0.35, 7.43, 12.57], [3.47, 7.43, 12.6], [3.69, 10.4, 12.97], [2.37, 8.91, 13.52], [2.37, 5.94, 13.52], [1.05, 7.43, 14.07], [1.27, 10.4, 14.45], [4.39, 10.4, 14.48], [3.68, 11.69, 15.18], [3.68, 9.1, 15.18], [4.7, 7.43, 15.79], [2.33, 10.4, 16.32], [1.31, 6.13, 16.93], [1.31, 8.72, 16.93], [2.02, 7.43, 17.63], [3.64, 7.43, 17.66], [3.42, 10.4, 18.03], [0.0, 8.91, 18.58], [0.0, 5.94, 18.58], [1.32, 7.43, 19.13], [1.1, 10.4, 19.51], [2.72, 10.4, 19.53], [3.43, 11.69, 20.24], [3.43, 9.1, 20.24], [2.42, 7.43, 20.82], [0.04, 10.41, 21.37], [1.05, 6.13, 21.93], [1.05, 8.72, 21.93], [0.34, 7.42, 22.61], [3.47, 7.43, 22.69], [3.64, 10.37, 23.06], [2.33, 8.93, 23.6], [2.33, 5.92, 23.6], [1.08, 7.43, 24.1], [1.21, 10.37, 24.47], [4.35, 10.38, 24.56], [3.65, 11.68, 25.24], [3.7, 9.05, 25.27], [4.67, 7.42, 25.64], [2.18, 16.34, 6.57], [1.32, 12.03, 6.78], [1.33, 14.7, 6.78], [1.98, 13.37, 7.46], [3.56, 13.37, 7.61], [3.47, 16.34, 7.96], [4.7, 14.81, 8.44], [4.7, 11.93, 8.44], [1.27, 13.37, 8.97], [1.12, 16.34, 9.36], [2.72, 16.34, 9.46], [3.43, 17.63, 10.15], [3.43, 15.04, 10.15], [2.39, 13.37, 10.69], [0.05, 16.34, 11.26], [1.06, 12.07, 11.87], [1.06, 14.67, 11.87], [0.35, 13.37, 12.57], [3.47, 13.37, 12.6], [3.69, 16.34, 12.97], [2.37, 14.85, 13.52], [2.37, 11.88, 13.52], [1.05, 13.37, 14.07], [1.27, 16.34, 14.45], [4.39, 16.34, 14.48], [3.68, 17.64, 15.18], [3.68, 15.04, 15.18], [4.7, 13.37, 15.79], [2.33, 16.34, 16.32], [1.31, 12.07, 16.93], [1.31, 14.67, 16.93], [2.02, 13.37, 17.63], [3.64, 13.37, 17.66], [3.42, 16.34, 18.03], [0.0, 14.85, 18.58], [0.0, 11.88, 18.58], [1.32, 13.37, 19.13], [1.1, 16.34, 19.51], [2.72, 16.34, 19.53], [3.43, 17.64, 20.24], [3.43, 15.04, 20.24], [2.42, 13.38, 20.85], [0.01, 16.34, 21.47], [1.06, 12.09, 21.97], [1.07, 14.69, 22.01], [0.36, 13.39, 22.68], [3.49, 13.38, 22.75], [3.69, 16.34, 23.31], [2.37, 14.89, 23.77], [2.35, 11.84, 23.63], [1.11, 13.35, 24.18], [1.25, 16.34, 24.64], [4.4, 16.34, 24.84], [3.77, 17.73, 25.48], [3.77, 14.94, 25.48], [4.71, 13.22, 25.71], [0.52, 11.86, 44.61], [2.89, 14.09, 44.63], [2.89, 14.09, 41.36], [0.52, 11.86, 41.36], [0.52, 11.85, 38.03], [2.89, 14.08, 38.03], [2.89, 14.08, 34.7], [0.52, 11.85, 34.7], [0.52, 11.85, 31.36], [2.89, 14.08, 31.46], [2.87, 14.32, 28.26], [0.54, 12.15, 28.04], [0.52, 7.4, 44.61], [2.89, 9.63, 44.63], [2.89, 9.63, 41.36], [0.52, 7.4, 41.36], [0.52, 7.4, 38.03], [2.89, 9.62, 38.03], [2.89, 9.62, 34.7], [0.52, 7.4, 34.7], [0.52, 7.4, 31.27], [2.89, 9.65, 31.22], [2.86, 9.89, 27.69], [0.62, 7.41, 28.02], [0.52, 2.95, 44.61], [2.89, 5.18, 44.63], [2.89, 5.18, 41.36], [0.52, 2.95, 41.36], [0.52, 2.94, 38.03], [2.89, 5.17, 38.03], [2.89, 5.17, 34.7], [0.52, 2.94, 34.7], [0.52, 2.95, 31.36], [2.89, 5.16, 31.21], [2.86, 4.94, 27.69], [0.55, 2.67, 28.04], [0.52, 16.31, 44.61], [2.89, 0.72, 44.63], [2.89, 0.72, 41.36], [0.52, 16.32, 41.36], [0.52, 16.31, 38.03], [2.89, 0.71, 38.03], [2.89, 0.71, 34.7], [0.52, 16.31, 34.7], [0.52, 16.32, 31.52], [2.89, 0.73, 31.46], [2.87, 0.48, 28.23], [0.53, 16.31, 28.38]], "relaxed_positions_A": [[2.18, 4.46, 6.57], [1.32, 0.15, 6.78], [1.33, 2.82, 6.78], [1.98, 1.49, 7.46], [3.56, 1.49, 7.61], [3.47, 4.46, 7.96], [4.7, 2.93, 8.44], [4.7, 0.05, 8.44], [1.27, 1.49, 8.97], [1.12, 4.46, 9.36], [2.72, 4.46, 9.46], [3.43, 5.75, 10.15], [3.43, 3.16, 10.15], [2.39, 1.49, 10.69], [0.05, 4.46, 11.26], [1.06, 0.19, 11.87], [1.06, 2.78, 11.87], [0.35, 1.49, 12.57], [3.47, 1.49, 12.6], [3.69, 4.46, 12.97], [2.37, 2.97, 13.52], [2.37, 0.0, 13.52], [1.05, 1.49, 14.07], [1.27, 4.46, 14.45], [4.39, 4.46, 14.48], [3.68, 5.75, 15.18], [3.68, 3.16, 15.18], [4.7, 1.49, 15.79], [2.33, 4.46, 16.32], [1.31, 0.19, 16.93], [1.31, 2.78, 16.93], [2.02, 1.49, 17.63], [3.64, 1.49, 17.66], [3.42, 4.46, 18.03], [0.0, 2.97, 18.58], [0.0, 0.0, 18.58], [1.32, 1.49, 19.13], [1.1, 4.46, 19.51], [2.72, 4.46, 19.53], [3.43, 5.75, 20.24], [3.43, 3.16, 20.24], [2.42, 1.47, 20.86], [0.03, 4.44, 21.38], [1.07, 0.16, 22.01], [1.06, 2.76, 21.98], [0.36, 1.46, 22.69], [3.49, 1.46, 22.76], [3.64, 4.47, 23.07], [2.35, 3.01, 23.64], [2.37, 17.78, 23.77], [1.11, 1.5, 24.18], [1.2, 4.48, 24.5], [4.35, 4.47, 24.57], [3.69, 5.8, 25.27], [3.64, 3.17, 25.26], [4.71, 1.63, 25.71], [2.18, 10.4, 6.57], [1.32, 6.09, 6.78], [1.33, 8.76, 6.78], [1.98, 7.43, 7.46], [3.56, 7.43, 7.61], [3.47, 10.4, 7.96], [4.7, 8.87, 8.44], [4.7, 5.99, 8.44], [1.27, 7.43, 8.97], [1.12, 10.4, 9.36], [2.72, 10.4, 9.46], [3.43, 11.69, 10.15], [3.43, 9.1, 10.15], [2.39, 7.43, 10.69], [0.05, 10.4, 11.26], [1.06, 6.13, 11.87], [1.06, 8.72, 11.87], [0.35, 7.43, 12.57], [3.47, 7.43, 12.6], [3.69, 10.4, 12.97], [2.37, 8.91, 13.52], [2.37, 5.94, 13.52], [1.05, 7.43, 14.07], [1.27, 10.4, 14.45], [4.39, 10.4, 14.48], [3.68, 11.69, 15.18], [3.68, 9.1, 15.18], [4.7, 7.43, 15.79], [2.33, 10.4, 16.32], [1.31, 6.13, 16.93], [1.31, 8.72, 16.93], [2.02, 7.43, 17.63], [3.64, 7.43, 17.66], [3.42, 10.4, 18.03], [0.0, 8.91, 18.58], [0.0, 5.94, 18.58], [1.32, 7.43, 19.13], [1.1, 10.4, 19.51], [2.72, 10.4, 19.53], [3.43, 11.69, 20.24], [3.43, 9.1, 20.24], [2.42, 7.43, 20.82], [0.03, 10.41, 21.38], [1.05, 6.13, 21.93], [1.05, 8.72, 21.93], [0.34, 7.42, 22.62], [3.47, 7.42, 22.7], [3.64, 10.37, 23.07], [2.33, 8.93, 23.6], [2.33, 5.92, 23.6], [1.09, 7.42, 24.11], [1.2, 10.37, 24.5], [4.35, 10.38, 24.57], [3.64, 11.68, 25.26], [3.69, 9.05, 25.28], [4.68, 7.42, 25.64], [2.18, 16.34, 6.57], [1.32, 12.03, 6.78], [1.33, 14.7, 6.78], [1.98, 13.37, 7.46], [3.56, 13.37, 7.61], [3.47, 16.34, 7.96], [4.7, 14.81, 8.44], [4.7, 11.93, 8.44], [1.27, 13.37, 8.97], [1.12, 16.34, 9.36], [2.72, 16.34, 9.46], [3.43, 17.63, 10.15], [3.43, 15.04, 10.15], [2.39, 13.37, 10.69], [0.05, 16.34, 11.26], [1.06, 12.07, 11.87], [1.06, 14.67, 11.87], [0.35, 13.37, 12.57], [3.47, 13.37, 12.6], [3.69, 16.34, 12.97], [2.37, 14.85, 13.52], [2.37, 11.88, 13.52], [1.05, 13.37, 14.07], [1.27, 16.34, 14.45], [4.39, 16.34, 14.48], [3.68, 17.64, 15.18], [3.68, 15.04, 15.18], [4.7, 13.37, 15.79], [2.33, 16.34, 16.32], [1.31, 12.07, 16.93], [1.31, 14.67, 16.93], [2.02, 13.37, 17.63], [3.64, 13.37, 17.66], [3.42, 16.34, 18.03], [0.0, 14.85, 18.58], [0.0, 11.88, 18.58], [1.32, 13.37, 19.13], [1.1, 16.34, 19.51], [2.72, 16.34, 19.53], [3.43, 17.64, 20.24], [3.43, 15.04, 20.24], [2.42, 13.38, 20.86], [0.01, 16.34, 21.47], [1.06, 12.09, 21.98], [1.07, 14.69, 22.01], [0.36, 13.39, 22.69], [3.49, 13.38, 22.76], [3.68, 16.34, 23.31], [2.37, 14.89, 23.77], [2.35, 11.84, 23.64], [1.11, 13.35, 24.18], [1.24, 16.34, 24.64], [4.39, 16.33, 24.84], [3.76, 17.73, 25.5], [3.76, 14.94, 25.49], [4.71, 13.22, 25.71], [0.51, 11.87, 44.62], [2.88, 14.1, 44.64], [2.88, 14.1, 41.37], [0.51, 11.87, 41.36], [0.51, 11.86, 38.03], [2.88, 14.09, 38.03], [2.88, 14.09, 34.71], [0.51, 11.86, 34.71], [0.51, 11.86, 31.38], [2.88, 14.08, 31.45], [2.85, 14.33, 28.22], [0.53, 12.15, 28.05], [0.51, 7.41, 44.62], [2.88, 9.64, 44.64], [2.88, 9.64, 41.37], [0.51, 7.42, 41.36], [0.51, 7.41, 38.03], [2.88, 9.64, 38.03], [2.88, 9.64, 34.71], [0.51, 7.41, 34.71], [0.51, 7.41, 31.28], [2.88, 9.66, 31.23], [2.83, 9.89, 27.66], [0.6, 7.42, 28.03], [0.51, 2.96, 44.62], [2.88, 5.19, 44.64], [2.88, 5.19, 41.37], [0.51, 2.96, 41.36], [0.51, 2.95, 38.03], [2.88, 5.18, 38.03], [2.88, 5.18, 34.71], [0.51, 2.95, 34.71], [0.51, 2.96, 31.37], [2.88, 5.16, 31.23], [2.83, 4.94, 27.66], [0.53, 2.68, 28.05], [0.51, 16.33, 44.62], [2.88, 0.73, 44.64], [2.88, 0.73, 41.37], [0.51, 16.33, 41.36], [0.51, 16.32, 38.03], [2.88, 0.73, 38.03], [2.88, 0.73, 34.71], [0.51, 16.32, 34.71], [0.51, 16.32, 31.54], [2.88, 0.73, 31.45], [2.85, 0.49, 28.21], [0.51, 16.32, 28.41]], "largest_force_eV_per_A": 0.038}, "run_times": ["structure search with the learned potential PET-MAD and D3 (216 atoms): 436 s on 16 vCPUs (AMD EPYC).", "r²SCAN+rVV10 potentials and edges of a bulk crystal in our DFT code, 2 runs (2 to 28 atoms): 7 s each on 16 vCPUs (Intel Xeon).", "HSE06 band edges of a bulk crystal in our DFT code, 2 runs (2 to 28 atoms): 6 to 14 s each on 16 vCPUs (AMD EPYC, Intel Xeon).", "r²SCAN+rVV10 relaxation of a slab in our DFT code, 3 runs (48 to 216 atoms): 20 to 619 s each on 16 vCPUs (AMD EPYC).", "r²SCAN+rVV10 single point of a slab in our DFT code, 3 runs (48 to 216 atoms): 22 to 856 s each on 16 vCPUs (AMD EPYC, Intel Xeon)."]}